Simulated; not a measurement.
{"formula": "AcAg2Zn3", "space_group": "P6/mmm", "property": "plasma frequency and Fermi velocity", "method": {"name": "r²SCAN", "program": "The DFT code and BoltzTraP2 26.3.1", "known_error": "In our tests on 28 metals, its plasma frequencies missed the measured ones by 13% in the median and were mostly too high, most of all in the magnets Fe and FeSn, at 1.7 and 2.6 times the measured."}, "notes": ["BoltzTraP2 interpolated the bands from 152 irreducible k-points. The sums over the Fermi surface are at 300 K, without spin–orbit coupling. The plasma frequency is Drude's, unscreened. All electrons are taken to have one mean free path λ, which isn't calculated. Correlations that make electrons heavier are left out."], "structure": {"cell": {"a": 5.593, "c": 4.467}, "sites": [["Ac", "1a", 0, 0, 0], ["Ag", "2c", "1/3", "2/3", 0], ["Zn", "3g", 0.5, 0, 0.5]], "relaxed_in": "r²SCAN", "starting_structure": "a guess, made by putting other elements into another crystal's structure, and relaxing or resizing it with learned potentials"}, "values": {"plasma_frequency_eV": 5.31, "rms_fermi_velocity_1e5_m_per_s": 6.67, "resistivity_times_mean_free_path_1e-16_ohm_m2": 12.6, "lowest_plasma_frequency_eV": 5.1, "highest_plasma_frequency_eV": 5.7, "resistivity_times_mean_free_path_along_best_axis_1e-16_ohm_m2": 11.7, "resistivity_times_mean_free_path_along_worst_axis_1e-16_ohm_m2": 13.1}, "ground_state": {"method": "r²SCAN", "program": "dft", "energy_above_hull_meV_per_atom": 2, "magnetic_order": "none"}, "notes_on_the_results": {"notes": ["The plasma frequency is 5.10 eV in the ab plane and 5.70 along c, with a root mean square of 5.31. On their own k-mesh, these sums have 0.49 states per eV and atom at the Fermi level.", "The resistivity times λ is 13.1 × 10⁻¹⁶ Ω m² in the ab plane and 11.7 along c, with a harmonic mean of 12.6."]}, "run_times": {"this_property": ["r²SCAN single point with band energies, 2 runs (6 atoms, 441 k-points): 18 s (bands at 72 k-points) and 25 s (bands at 152 k-points) on 4 vCPUs (Intel Xeon).", "r²SCAN single point with band energies (6 atoms, 441 k-points, bands at 320 k-points): 15 s on 16 vCPUs (Intel Xeon).", "BoltzTraP2, band interpolation and Boltzmann transport, 2 runs (6 atoms, 5 bands): 9 s (152 irreducible k-points) and 12 s (72 irreducible k-points) on 4 vCPUs (AMD EPYC).", "Together these used 8.3 vCPU-minutes."]}}